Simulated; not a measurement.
{"material": "perovskite CaTiO₃ with 2 K for Ca and 2 Nb for Ti in 8 formula units, with its cations in a quasi-random order, stress-free", "wanted": "its energy against competing phases", "series": ["perovskite ATiO₃ with 2 K for A and 2 Nb for Ti in 8 formula units, with its cations in a quasi-random order, stress-free: A changes", "perovskite CaTiO₃ with 2 K for Ca and 2 M for Ti in 8 formula units, with its cations in a quasi-random order, stress-free: M changes", "perovskite CaTiO₃ with 2 K for Ca in 8 formula units, made neutral, with its cations in a quasi-random order, stress-free: what makes it neutral changes", "perovskite CaTiO₃ with n times 1 K for Ca and 1 Nb for Ti, with its cations in a quasi-random order, stress-free: the share changes", "perovskite CaTiO₃ with 2 M for Ca and 2 Nb for Ti in 8 formula units, with its cations in a quasi-random order, stress-free: M changes"], "method": "Plane-wave PAW DFT in VASP 6.6.1 (a patched build, r10), at 0 K and without spin, in a neutral periodic cell, Ca₆K₂Ti₆Nb₂O₂₄. It has a cutoff of 600 eV, mostly the GW potentials, a correction for Pulay stress, and 8 k-points, moved a quarter of a step off Γ. Its cations' order is the one in that cell whose pair correlations are nearest to a random alloy's. The learned potential PET-MAD searched for distortions from 34 shaken starts, and PBEsol relaxed its lowest 2 minima and went on from the lowest. As the cell repeats, its added K and Nb atoms form endless rows of sites under 4 Å apart. Each functional relaxed the atoms and the lattice itself, and went on downhill wherever a vibration at Γ was unstable, alone or with a strain, whose stiffness was taken from the learned potential. So only distortions with this cell's period were tried. Each other phase has its own search and relaxations, in a cell and on a k-mesh of its own. HSE06's energies are for the r²SCAN+rVV10 structures, as PBEsol's on a fine k-mesh plus the hybrid's change from it on a coarse one.", "definitions": "A formula unit is that of the undoped host, CaTiO₃, with its share of any added or missing atoms. Energies have no zero-point or thermal part, and no surfaces. A cell's framework is the bonds of the cations on Ti's sites, up to 1.3 times each one's mean length. The cell counts as its phase while it keeps most of the ideal framework's bonds, gains few others, and keeps roughly its shape, so it may be tilted, distorted, or rebuilt around a dopant. Coordinations are Hoppe's effective ones. Other compounds of these elements, which weren't tried, may lie lower.", "known_errors": ["These energies have no check against measurements for such oxides.", "In four cases, finer k-meshes moved these energies by up to 1.5 meV per formula unit (6% of that difference), and HSE06's by up to 4 meV (1% of that one).", "A doped cell is one arrangement, and not an average over them. So the arrangement, and the cell's shape, can decide the sign of a change, and of a trend with the share.", "The learned potential slightly favours polar forms. Of the first 135 cells that were searched again from another seed, two ended lower, by 1 and 4 meV per formula unit. "], "a_formula_unit_could_split_into": {"perovskite CaTiO₃": 0.75, "perovskite KNbO₃": 0.25}, "its energy over the compounds into which it could split, in meV per formula unit": {"r²SCAN+rVV10": 112.2, "PBEsol": 105.8, "LDA": 117.5, "HSE06": 104.7, "methods_agree_on_the_sign": "yes"}, "each_phase_in_r²SCAN+rVV10": {"perovskite": {"space_group": "Cc", "a_b_c_A": [3.895, 3.854, 3.854], "volume_per_formula_unit_A3": 57.87, "mean_bond_A_and_coordination": {"K": [2.768, 10.6], "Ca": [2.487, 8.0], "Ti": [1.94, 5.5], "Nb": [1.97, 5.8]}, "framework's_bonds": {"ideal": 48, "lost": 0, "new": 0}, "largest_shift_from_an_ideal_site_A": 0.51, "HSE06_gap_eV": 3.8}, "perovskite CaTiO₃": {"space_group": "Pnma", "a_b_c_A": [3.813, 3.813, 3.802], "volume_per_formula_unit_A3": 55.25, "mean_bond_A_and_coordination": {"Ca": [2.462, 7.7], "Ti": [1.953, 6.0]}, "framework's_bonds": {"ideal": 24, "lost": 0, "new": 0}, "largest_shift_from_an_ideal_site_A": 0.44, "HSE06_gap_eV": 3.97}, "perovskite KNbO₃": {"space_group": "R3m", "a_b_c_A": [4.007, 4.007, 4.006], "volume_per_formula_unit_A3": 64.34, "mean_bond_A_and_coordination": {"K": [2.828, 11.8], "Nb": [1.969, 5.4]}, "framework's_bonds": {"ideal": 24, "lost": 0, "new": 0}, "largest_shift_from_an_ideal_site_A": 0.18, "HSE06_gap_eV": 3.57}}, "run_times": ["a search with the learned potential PET-MAD, 3 runs (20 to 40 atoms): 93 to 523 s each on 16 vCPUs (AMD EPYC, Intel Xeon).", "PBEsol relaxation in VASP, 3 runs (40 atoms): 250 to 409 s each on 32 vCPUs (AMD EPYC).", "PBEsol forces on displaced atoms in VASP, 7 runs (40 atoms): 1,101 to 1,932 s each on 32 vCPUs (AMD EPYC, Intel Xeon).", "r²SCAN+rVV10 relaxation in VASP (40 atoms): 960 s on 32 vCPUs (AMD EPYC).", "PBEsol permittivity and Born charges by perturbation theory in VASP, 2 runs (40 atoms): 1,876 to 2,093 s each on 32 vCPUs (Intel Xeon).", "r²SCAN+rVV10 forces on displaced atoms in VASP, 4 runs (40 atoms): 821 to 1,243 s each on 32 vCPUs (AMD EPYC, Intel Xeon).", "r²SCAN+rVV10 relaxation under constant forces in VASP, 2 runs (40 atoms): 1,225 to 1,360 s each on 32 vCPUs (AMD EPYC, Intel Xeon).", "r²SCAN+rVV10 levels on a fine mesh in VASP (40 atoms): 855 s on 32 vCPUs (AMD EPYC).", "PBEsol relaxation under constant forces in VASP, 2 runs (40 atoms): 323 to 339 s each on 32 vCPUs (AMD EPYC, Intel Xeon).", "PBEsol levels on a fine mesh in VASP, 2 runs (40 atoms): 572 to 789 s each on 32 vCPUs (AMD EPYC).", "LDA relaxation in VASP (40 atoms): 492 s on 32 vCPUs (AMD EPYC).", "LDA forces on displaced atoms in VASP, 2 runs (40 atoms): 907 to 1,270 s each on 32 vCPUs (AMD EPYC).", "LDA permittivity and Born charges by perturbation theory in VASP (40 atoms): 2,249 s on 32 vCPUs (Intel Xeon).", "LDA relaxation under constant forces in VASP, 2 runs (40 atoms): 518 to 570 s each on 32 vCPUs (AMD EPYC, Intel Xeon).", "LDA levels on a fine mesh in VASP (40 atoms): 595 s on 32 vCPUs (AMD EPYC).", "HSE06 single point in VASP, 3 runs (20 to 40 atoms): 338 to 1,077 s each on 32 vCPUs (AMD EPYC).", "dielectric-dependent hybrid single point in VASP (40 atoms): 955 s on 32 vCPUs (Intel Xeon).", "PBEsol relaxation in VASP, 8 runs (20 atoms): 103 to 534 s each on 16 vCPUs (AMD EPYC, Intel Xeon).", "PBEsol forces on displaced atoms in VASP, 4 runs (20 atoms): 582 to 854 s each on 16 vCPUs (AMD EPYC).", "r²SCAN+rVV10 relaxation in VASP, 3 runs (20 atoms): 630 to 1,376 s each on 16 vCPUs (AMD EPYC, Intel Xeon).", "PBEsol permittivity and Born charges by perturbation theory in VASP, 3 runs (20 atoms): 588 to 872 s each on 16 vCPUs (AMD EPYC).", "r²SCAN+rVV10 forces on displaced atoms in VASP, 5 runs (20 atoms): 498 to 1,066 s each on 16 vCPUs (AMD EPYC, Intel Xeon).", "LDA relaxation in VASP, 4 runs (20 atoms): 141 to 500 s each on 16 vCPUs (AMD EPYC, Intel Xeon).", "LDA forces on displaced atoms in VASP, 3 runs (20 atoms): 151 to 623 s each on 16 vCPUs (AMD EPYC).", "PBEsol levels on a fine mesh in VASP, 2 runs (20 atoms): 107 to 246 s each on 16 vCPUs (AMD EPYC, Intel Xeon).", "r²SCAN+rVV10 relaxation under constant forces in VASP, 2 runs (20 atoms): 735 to 1,046 s each on 16 vCPUs (AMD EPYC).", "PBEsol relaxation under constant forces in VASP, 2 runs (20 atoms): 197 to 232 s each on 16 vCPUs (AMD EPYC).", "LDA permittivity and Born charges by perturbation theory in VASP (20 atoms): 540 s on 16 vCPUs (AMD EPYC).", "LDA relaxation under constant forces in VASP, 2 runs (20 atoms): 206 to 483 s each on 16 vCPUs (AMD EPYC)."]}